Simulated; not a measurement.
{"series": "Adsorption of O3 on amorphous Al₂O₃", "what_changes": "how the surface is ended", "about": "These values are gathered from the members' own records, and the series may have further members that aren't given here. A pair of members is compared in the methods that have both. The methods disagree on it if two put it in opposite orders, each by more than any stated margin, and it's otherwise too close to tell if one is within that margin. Signs are counted likewise. A percentage is null where the mean size is within the margin. Agreement between methods doesn't show that they're right.", "quantities": [{"quantity": "adsorption energy, in eV", "methods_and_checks": ["Plane-wave PAW DFT, with one adsorbate in a periodic slab's cell. A learned potential proposed the poses, r²SCAN+rVV10 relaxed the best, and the other functionals took its lowest structure, which they relaxed again on metals and left as it was elsewhere, so another form may be lower in them. Each value is for the lowest structure found in which the adsorbate stays whole, counted from the clean slab and the free adsorbate, and is negative for binding. A member that reacted in every start, or in effect in its lowest structure, is missing. Reactions weren't searched for and no barrier was calculated, so a member with no remark on a lower product may be only metastable too. Members can also differ in their cell, as each one's coverage shows, and unlike surfaces in their slab's thickness and in how fully they're ended."], "members": [{"member": "bare amorphous Al₂O₃", "note": "0.9 per nm²; O bonded to the surface's Al at 1.87 Å; its class is unchecked against measurements. ", "rev-vdW-DF2": -1.05, "RPBE-D3": -0.83, "HSE06-D3": -0.91, "ωB97M-V": -0.79}, {"member": "amorphous Al₂O₃ with 7.2 F per nm²", "note": "0.9 per nm²; O bonded to the surface's Al at 2.06 Å; counted from a metastable form of the clean slab; its class is unchecked against measurements; its own record has a doubt", "r²SCAN+rVV10": -0.79, "rev-vdW-DF2": -0.65, "RPBE-D3": -0.51, "HSE06-D3": -0.54}, {"member": "amorphous Al₂O₃ with 7.2 OH per nm²", "note": "0.9 per nm²; hydrogen-bonded, reaching below the outermost atoms; counted from a metastable form of the clean slab; its class is unchecked against measurements", "r²SCAN+rVV10": -0.63, "rev-vdW-DF2": -0.5, "RPBE-D3": -0.4, "HSE06-D3": -0.34, "ωB97M-V": -0.44}]}]}